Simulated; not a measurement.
{"formula": "Pt2Te4Cl", "space_group": "R-3m", "property": "plasma frequency and Fermi velocity", "method": {"name": "r²SCAN+rVV10", "program": "The DFT code and BoltzTraP2 26.3.1", "known_error": "In our tests on 28 metals, its plasma frequencies missed the measured ones by 13% in the median and were mostly too high, most of all in the magnets Fe and FeSn, at 1.7 and 2.6 times the measured."}, "notes": ["BoltzTraP2 interpolated the bands from 981 irreducible k-points. The sums over the Fermi surface are at 300 K, without spin–orbit coupling. The plasma frequency is Drude's, unscreened. All electrons are taken to have one mean free path λ, which isn't calculated. Correlations that make electrons heavier are left out."], "structure": {"cell": {"a": 4.024, "c": 37.258}, "sites": [["Pt", "6c", 0, 0, 0.4289], ["Te", "6c", 0, 0, 0.1313], ["Te", "6c", 0, 0, 0.2746], ["Cl", "3a", 0, 0, 0]], "relaxed_in": "r²SCAN+rVV10", "starting_structure": "a guess, made by putting other elements into another crystal's structure, and relaxing or resizing it with learned potentials"}, "values": {"plasma_frequency_eV": 3.18, "rms_fermi_velocity_1e5_m_per_s": 6.29, "resistivity_times_mean_free_path_1e-16_ohm_m2": 31.8, "lowest_plasma_frequency_eV": 2.35, "highest_plasma_frequency_eV": 3.52, "resistivity_times_mean_free_path_along_best_axis_1e-16_ohm_m2": 26.2, "resistivity_times_mean_free_path_along_worst_axis_1e-16_ohm_m2": 55.5}, "ground_state": {"method": "r²SCAN+rVV10", "program": "dft", "energy_above_hull_meV_per_atom": 0, "magnetic_order": "none"}, "notes_on_the_results": {"notes": ["The plasma frequency is 3.52 eV in the ab plane and 2.35 along c, with a root mean square of 3.18. On their own k-mesh, these sums have 0.24 states per eV and atom at the Fermi level.", "The resistivity times λ is 26.2 × 10⁻¹⁶ Ω m² in the ab plane and 55.5 along c, with a harmonic mean of 31.8."]}, "run_times": {"this_property": ["r²SCAN+rVV10 single point with band energies (7 atoms, 338 k-points, bands at 49 k-points): 19 s on 4 vCPUs (Intel Xeon).", "r²SCAN+rVV10 single point with band energies, 6 runs (7 atoms, 338 k-points): from 9 s (bands at 140 k-points) to 29 s (bands at 981 k-points) on 16 vCPUs (Intel Xeon), summing to 95 s.", "BoltzTraP2, band interpolation and Boltzmann transport, 4 runs (7 atoms, 6 bands): from 4 s (49 irreducible k-points) to 9 s (981 irreducible k-points) on 4 vCPUs (AMD EPYC), summing to 25 s.", "Together these used 28 vCPU-minutes."]}}